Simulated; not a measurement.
{"material": "amorphous Si₈₃Al₁₂Ta₅ oxide", "family": "silicate, aluminate and oxynitride glasses", "design": {"Al": 12, "Mg": 0, "Sr": 0, "La": 0, "Y": 0, "Sc": 0, "Ta": 5, "Ti": 0, "nitrogen": 0}, "nominal_atomic_percent": {"Si": 27.99, "Al": 4.05, "Ta": 1.69, "O": 66.27}, "method": "One small cell of this glass, which a learned potential quenched from the melt. r²SCAN in the DFT code relaxed the atoms without spin, in a cell whose volume the potential had set, and HSE06 was run on the result. A gap lies between a cell's highest filled and lowest empty levels at Γ, so tail and defect states count. The formation energy is from the elements' crystals and O₂ and N₂ molecules, with no correction. The quench is many orders of magnitude faster than any real melt's, and the glass has no hydrogen or pores, so a deposited film may be denser or lighter. This composition may crystallise or unmix when it is really melted.", "check_against_measurements": "None of these values has been checked against measurements.", "atoms_in_the_cell": {"Al": 4, "O": 53, "Si": 21, "Ta": 2}, "shows_crystalline_order": false, "formation_energy_ev_per_atom": -2.935, "r2scan_gap_ev": 4.196, "hse06_gap_ev": 5.424, "relaxation": {"converged": true, "steps": 8, "energy_change_ev": -0.112, "largest_force_left_ev_per_angstrom": 0.026}, "structure_from_the_learned_potential": {"cubic_cell_side_angstrom": 10.676, "positions_angstrom": {"Al": [[6.849, 4.252, 2.201], [1.022, 7.736, 7.821], [7.025, 9.681, 4.757], [10.306, 1.451, 3.036]], "O": [[2.806, 0.011, 2.008], [2.067, 2.801, 5.39], [1.858, 6.33, 9.124], [2.643, 2.392, 0.696], [6.537, 7.811, 4.555], [6.816, 9.895, 6.422], [4.433, 8.47, 6.223], [8.523, 1.286, 2.989], [3.28, 6.784, 2.024], [4.823, 9.989, 8.242], [0.549, 2.713, 9.76], [7.362, 10.106, 9.004], [10.28, 2.272, 4.573], [7.918, 7.125, 2.39], [0.072, 2.601, 7.184], [4.22, 7.522, 8.768], [9.543, 0.907, 8.874], [9.37, 6.598, 4.554], [0.216, 7.291, 0.385], [6.486, 2.505, 2.573], [4.961, 1.042, 1.12], [8.004, 4.081, 3.547], [5.34, 5.047, 2.173], [0.148, 4.641, 5.563], [2.648, 0.313, 4.642], [4.102, 5.058, 8.051], [7.68, 4.511, 0.661], [7.881, 1.061, 0.337], [4.525, 1.905, 5.617], [10.241, 8.059, 8.679], [5.791, 6.273, 6.391], [3.965, 5.573, 10.583], [8.25, 7.319, 10.504], [6.226, 10.585, 3.518], [2.306, 8.893, 7.796], [2.286, 8.658, 3.582], [10.068, 5.478, 9.512], [5.999, 3.778, 6.702], [5.728, 7.212, 0.836], [8.758, 3.352, 8.851], [8.57, 9.108, 4.182], [7.033, 9.395, 1.23], [7.18, 2.016, 5.207], [3.983, 6.736, 4.443], [1.351, 6.276, 3.888], [1.23, 4.696, 0.569], [0.678, 7.071, 6.302], [0.465, 10.618, 3.155], [0.211, 2.474, 1.74], [6.22, 1.42, 7.617], [9.456, 9.629, 10.616], [3.553, 2.261, 3.164], [6.734, 5.395, 8.649]], "Si": [[3.552, 6.12, 9.149], [2.689, 7.108, 3.497], [0.723, 5.911, 10.338], [1.991, 10.212, 3.346], [8.55, 0.115, 9.878], [1.138, 3.033, 0.569], [7.71, 2.505, 3.757], [5.631, 5.11, 7.465], [4.582, 6.139, 1.303], [5.96, 2.25, 6.266], [3.191, 1.846, 4.709], [0.461, 3.064, 5.659], [3.898, 8.768, 7.743], [0.212, 6.168, 5.072], [8.251, 7.569, 3.924], [10.099, 2.4, 8.638], [9.731, 8.113, 10.189], [6.323, 10.484, 7.817], [7.197, 7.803, 1.076], [5.149, 7.31, 5.372], [3.495, 1.456, 1.725]], "Ta": [[6.671, 0.564, 1.801], [8.249, 4.951, 9.672]]}}, "structure_relaxed_by_dft": {"cubic_cell_side_angstrom": 10.676, "positions_angstrom": {"Al": [[6.829, 4.231, 2.194], [0.999, 7.834, 7.769], [7.063, 9.694, 4.752], [10.298, 1.427, 3.042]], "O": [[2.737, 0.056, 2.011], [2.088, 2.814, 5.429], [1.857, 6.33, 9.143], [2.664, 2.428, 0.707], [6.568, 7.816, 4.572], [6.852, 9.891, 6.419], [4.463, 8.465, 6.225], [8.505, 1.294, 3.005], [3.284, 6.803, 2.002], [4.86, 9.975, 8.247], [0.566, 2.73, 9.761], [7.397, 10.107, 8.996], [10.312, 2.276, 4.566], [7.899, 7.142, 2.398], [0.048, 2.609, 7.179], [4.218, 7.509, 8.743], [9.566, 0.898, 8.894], [9.391, 6.605, 4.526], [0.223, 7.294, 0.385], [6.466, 2.492, 2.568], [4.939, 1.026, 1.152], [7.976, 4.082, 3.544], [5.333, 5.057, 2.179], [0.162, 4.648, 5.562], [2.574, 0.327, 4.642], [4.084, 5.044, 8.058], [7.676, 4.49, 0.652], [7.869, 1.058, 0.342], [4.529, 1.814, 5.61], [10.242, 8.101, 8.68], [5.78, 6.232, 6.369], [3.981, 5.57, 10.581], [8.257, 7.338, 10.507], [6.224, 10.567, 3.513], [2.326, 8.931, 7.773], [2.291, 8.664, 3.578], [10.048, 5.487, 9.524], [5.93, 3.749, 6.688], [5.742, 7.213, 0.819], [8.767, 3.33, 8.888], [8.596, 9.114, 4.17], [7.022, 9.408, 1.231], [7.163, 2.029, 5.202], [4.008, 6.751, 4.414], [1.378, 6.273, 3.881], [1.217, 4.699, 0.588], [0.682, 7.092, 6.285], [0.408, 10.571, 3.154], [0.221, 2.437, 1.735], [6.248, 1.411, 7.622], [9.466, 9.641, 10.646], [3.532, 2.262, 3.188], [6.733, 5.35, 8.619]], "Si": [[3.54, 6.114, 9.15], [2.706, 7.123, 3.487], [0.719, 5.91, 10.341], [1.945, 10.218, 3.347], [8.561, 0.116, 9.9], [1.145, 3.026, 0.584], [7.689, 2.511, 3.755], [5.6, 5.084, 7.456], [4.592, 6.153, 1.295], [5.941, 2.216, 6.263], [3.173, 1.826, 4.728], [0.481, 3.066, 5.659], [3.919, 8.771, 7.735], [0.231, 6.174, 5.057], [8.264, 7.581, 3.922], [10.127, 2.384, 8.648], [9.746, 8.122, 10.198], [6.351, 10.478, 7.814], [7.204, 7.826, 1.077], [5.176, 7.309, 5.365], [3.468, 1.471, 1.753]], "Ta": [[6.653, 0.576, 1.815], [8.241, 4.924, 9.666]]}}, "run_times": ["a learned potential's quench at 7 K/ps in LAMMPS, 4 melts to a run, 4 runs (398 to 403 atoms): 5,399 to 5,579 s each on 4 vCPUs (AMD EPYC).", "a learned potential's quench of 6 small cells in LAMMPS (80 atoms): 323 s on 4 vCPUs (AMD EPYC).", "r²SCAN relaxation, 6 runs (80 atoms): 31 to 54 s each on 16 vCPUs (AMD EPYC).", "r²SCAN single point, 6 runs (80 atoms): 6 to 23 s each on 16 vCPUs (AMD EPYC, Intel Xeon).", "HSE06 single point, 6 runs (80 atoms): 21 to 24 s each on 16 vCPUs (AMD EPYC, Intel Xeon)."]}